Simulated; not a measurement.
{"property": "local vibrational modes of a defect", "host": "wurtzite ZnO", "formula": "ZnO", "defect": "N on a site of O paired with S on a site of O", "symbol": "N_O–S_O", "charge": "-1", "space_group_of_the_host": "P6_3mc", "series": ["Local modes of N on a site of O paired with another defect, in wurtzite ZnO", "Local modes of N_O–S_O in wurtzite ZnO, by charge", "Local modes of N_O–S_O(-1) across hosts"], "method": "Every value is calculated by DFT, and not measured, in the plane-wave PAW program VASP 6.6.1, and is in the meta-GGA r²SCAN unless it's under another method's name. The cell has 72 sites, on the lattice of r²SCAN in our DFT code, with one mean-value k-point, a cutoff of 500 eV and the PAW files N_GW_new, O_GW_new, S_GW and Zn_GW. Its charge has a uniform background, and its forces no correction for that. Each run began with a rough one in PBEsol, from neutral atoms, whose mismatch in charge can set off a BRMIX warning there. The form and spin that it starts from were the lowest at this charge in HSE06, in a search of many sites, shapes and spins in our DFT code, on an earlier build, in which this charge is stable for some Fermi levels. That leaves out states whose carrier spreads into the host's bands. Such a search misses a lower form in about 4% of cases. r²SCAN relaxed that start, and moved the light atom (N#1) by ±0.02 Å along three axes. The other force constants began as the perfect supercell's in r²SCAN, with guessed springs for new bonds. Those that a local mode needs were then calculated, by further moves along it, until at least 95% of it lay along calculated moves. That analysis is by our own code. To compare methods, the screened hybrid HSE06 and the GGAs PBEsol and RPBE were each set to relax the defect in that cell, and to move it there along the highest of those modes, up to three (only the highest of a degenerate set), allowing for a small change in their shape. All keep that one lattice. Each method's own would change its values. There is no dispersion term, spin–orbit coupling, temperature or zero-point expansion of the lattice.", "lab_check": "For modes of heavier atoms, r²SCAN passed a check against 45 measured lines in semiconductors, with none in an oxide. It found no mode for one. Its harmonic values of the rest were 2.0% off on average and 9% at worst, and its changes between defects in one host were 8% off, with the right sign in 269 of the 270 that were over 3%. HSE06 was about 2% off, and PBEsol and RPBE 3 to 4% too low. Over both H and heavier atoms, 45 isotope shifts were 4.6% off. Most of the measured lines were read in abstracts, reviews and tables, and no mode in a gap of the host's bands was among them.", "known_error": "In 95 defects in oxides, nitrides and other crystals with wide gaps, a cell of about twice this size changed local modes by 0.5% on average and 2.6% at most, but for one that relaxed otherwise. A 2×2×2 k-mesh changed those of about 120 defects by 0.2% on average and 3% at most. Harder PAW files at 950 eV changed 115 defects' modes by 0.5% on average and 7% at most. Moving every atom changed three defects' by at most 0.2%. A mode near a band's edge can count as local in one cell and not in another, and one can be missed if it's weakly localised, above all in a gap, or if it lies mostly on a displaced neighbour. Under 1,000 cm⁻¹ HSE06's values, which come from its forces, are now and then rough. ", "definitions": "A local mode here lies outside the perfect crystal's phonon bands (over 1% above their top, or in a gap and 2.5% clear of them), and has at least 30% of its kinetic energy on the light atoms and their neighbours. The defect's other atoms may have modes of their own, which are given apart, and only where they were calculated and lie over 2% above the bands. The point group is that of the atoms within about 3 Å of the defect, to 0.05 Å. Modes that it makes degenerate are given as one, at their mean, since the cell's shape and its k-points can split them, and can lower the point group too. Wavenumbers are harmonic unless they're called anharmonic, and are for each element's commonest isotope. Whether a mode shows in infrared absorption or Raman scattering isn't calculated. A light atom's force constants and own wavenumbers are with every other atom held, along its three principal axes, and aren't lines of a spectrum. Its quartiles are those of the wavenumbers among which its kinetic energy along that axis is shared once all atoms move. Inside the host's bands these are rough, since they rest mostly on the perfect crystal's force constants, and are no sharp lines. A small v is a vacancy.", "structure_in_r²SCAN": {"shape": "One N lies on a 4-fold site of O, with 4 Zn at 1.90 to 1.91 Å. One S lies on a 4-fold site of O, with 4 Zn at 2.23 to 2.27 Å. Those two atoms are 3.39 Å apart.", "point_group": "C1", "atoms_Å": {"N#1": "0.000 0.000 0.000", "Zn#2": "-0.140 -1.764 0.687", "Zn#3": "-1.566 0.875 0.622", "Zn#4": "1.622 0.799 0.600", "Zn#5": "0.041 -0.113 -1.909", "S#6": "1.666 -2.951 -0.009"}, "largest_force_left_eV/Å": 0.007}, "electrons_in_r²SCAN": {"net_spin_μB": 0, "least_gap_within_one_spin_at_the_k_point_eV": 1.76, "energies_of_other_net_spins_above_it_unrelaxed_eV": {"2 μB": 1.92}}, "top_of_the_host's_phonon_bands_in_r²SCAN": "584 cm⁻¹, from the force constants of a perfect cell of 140 sites. Those lack the long-range field of the longest longitudinal optical waves, which may lie higher, or in a gap. Without that field a gap among the optical bands can also close, and a mode in it then isn't listed.", "local_modes": [{"r²SCAN_wavenumber_cm⁻¹": 668, "degeneracy": 1, "lies": "14% above the host's phonon bands", "shares_of_its_kinetic_energy": {"N#1": 0.86, "Zn#3": 0.04, "Zn#4": 0.03}, "moves_for_a_longest_of_1": {"N#1": "0.95 0.06 -0.30", "Zn#3": "-0.09 0.05 0.03", "Zn#4": "-0.08 -0.04 -0.03"}, "changes_of_bonds_with_those_moves": {"N#1–Zn#2": 0.27, "N#1–Zn#3": 0.96, "N#1–Zn#4": -0.83, "N#1–Zn#5": -0.35}, "direction_of_N#1's_move": "72° from the c axis", "isotopes_in_r²SCAN": [{"change": "¹⁵N in place of ¹⁴N at N#1", "wavenumber_cm⁻¹": 649, "shift_cm⁻¹": -19.2}], "by_method_cm⁻¹": {"r²SCAN": 668, "HSE06": 679, "PBEsol": 651, "RPBE": 664}, "methods'_range_as_%_of_their_mean": 4.2}, {"r²SCAN_wavenumber_cm⁻¹": 642, "degeneracy": 1, "lies": "10% above the host's phonon bands", "shares_of_its_kinetic_energy": {"N#1": 0.82, "Zn#2": 0.05}, "moves_for_a_longest_of_1": {"N#1": "0.00 0.97 0.24", "Zn#2": "-0.01 -0.11 0.04", "Zn#3": "0.06 -0.03 -0.02", "Zn#4": "-0.05 -0.02 -0.02"}, "changes_of_bonds_with_those_moves": {"N#1–Zn#2": 0.93, "N#1–Zn#3": -0.59, "N#1–Zn#4": -0.54, "N#1–Zn#5": 0.33}, "direction_of_N#1's_move": "76° from the c axis", "isotopes_in_r²SCAN": [{"change": "¹⁵N in place of ¹⁴N at N#1", "wavenumber_cm⁻¹": 624, "shift_cm⁻¹": -17.5}], "by_method_cm⁻¹": {"r²SCAN": 642, "HSE06": 652, "PBEsol": 624, "RPBE": 636}, "methods'_range_as_%_of_their_mean": 4.4}, {"r²SCAN_wavenumber_cm⁻¹": 634, "degeneracy": 1, "lies": "9% above the host's phonon bands", "shares_of_its_kinetic_energy": {"N#1": 0.81, "Zn#5": 0.04, "Zn#2": 0.02}, "moves_for_a_longest_of_1": {"N#1": "0.31 -0.23 0.92", "Zn#2": "0.01 0.07 -0.03", "Zn#4": "-0.06 -0.03 -0.02", "Zn#5": "0.00 -0.01 -0.11"}, "changes_of_bonds_with_those_moves": {"N#1–Zn#2": -0.6, "N#1–Zn#4": -0.52, "N#1–Zn#5": 1.01}, "direction_of_N#1's_move": "23° from the c axis", "isotopes_in_r²SCAN": [{"change": "¹⁵N in place of ¹⁴N at N#1", "wavenumber_cm⁻¹": 617, "shift_cm⁻¹": -17.0}], "by_method_cm⁻¹": {"r²SCAN": 634, "HSE06": 642, "PBEsol": 617, "RPBE": 628}, "methods'_range_as_%_of_their_mean": 4.0}, {"r²SCAN_wavenumber_cm⁻¹": 283, "degeneracy": 1, "lies": "in the gap between the host's phonon bands, from 269 to 379 cm⁻¹", "motion": "It's mostly a motion of other atoms, with under a tenth of its kinetic energy on N#1.", "shares_of_its_kinetic_energy": {"Zn#4": 0.2, "Zn#5": 0.18, "Zn#3": 0.17, "Zn#2": 0.14}, "moves_for_a_longest_of_1": {"N#1": "0.00 -0.02 0.07", "Zn#2": "-0.17 -0.77 0.28", "Zn#3": "-0.78 0.41 0.26", "Zn#4": "0.87 0.43 0.24", "Zn#5": "0.04 -0.11 -0.93", "S#6": "0.21 -0.05 -0.07"}, "changes_of_bonds_with_those_moves": {"N#1–Zn#2": 0.78, "N#1–Zn#3": 0.9, "N#1–Zn#4": 0.98, "N#1–Zn#5": 1.0}}], "light_atoms_in_r²SCAN": [{"atom": "N#1", "neighbours_Å": {"Zn#2": 1.899, "Zn#3": 1.899, "Zn#4": 1.905, "Zn#5": 1.913}, "principal_axes": [{"axis": "-0.95 -0.04 0.30", "force_constant_eV/Å²": 20.3, "own_wavenumber_cm⁻¹": 628, "quartiles_cm⁻¹": [670, 670, 670]}, {"axis": "0.05 0.96 0.27", "force_constant_eV/Å²": 18.5, "own_wavenumber_cm⁻¹": 599, "quartiles_cm⁻¹": [640, 640, 640]}, {"axis": "-0.30 0.27 -0.92", "force_constant_eV/Å²": 17.9, "own_wavenumber_cm⁻¹": 590, "quartiles_cm⁻¹": [630, 630, 630]}]}], "bonds_by_method_Å": {"mean from N#1 to Zn#2, Zn#3, Zn#4 and Zn#5": {"r²SCAN": 1.904, "HSE06": 1.903, "PBEsol": 1.9, "RPBE": 1.901}}, "host_crystal": {"primitive_cell_Å": ["3.2354 0.0000 0.0000", "-1.6177 2.8020 0.0000", "0.0000 0.0000 5.2115"], "supercell_matrices": {"72 sites": [[-1, -3, -1], [1, 3, -1], [3, 0, -1]]}}, "run_times": ["r²SCAN relaxation, force constants and local modes, in VASP, in the small cell (72 atoms): 4,437 s on 16 vCPUs (AMD EPYC).", "HSE06 relaxation and displacements, in VASP, in the small cell (72 atoms): 3,003 s on 32 vCPUs (AMD EPYC).", "PBEsol relaxation and displacements, in VASP, in the small cell (72 atoms): 539 s on 16 vCPUs (AMD EPYC).", "RPBE relaxation and displacements, in VASP, in the small cell (72 atoms): 423 s on 16 vCPUs (Intel Xeon).", "r²SCAN single point at another spin, in VASP, in the small cell (72 atoms): 224 s on 16 vCPUs (Intel Xeon)."]}